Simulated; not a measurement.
{"formula": "Ag5Si2S7", "space_group": "Cc", "property": "plasma frequency and Fermi velocity", "method": {"name": "r²SCAN", "program": "The DFT code and BoltzTraP2 26.3.1", "known_error": "In our tests on 28 metals, its plasma frequencies missed the measured ones by 13% in the median and were mostly too high, most of all in the magnets Fe and FeSn, at 1.7 and 2.6 times the measured."}, "notes": ["BoltzTraP2 interpolated the bands from 264 irreducible k-points. The sums over the Fermi surface are at 300 K, without spin–orbit coupling. The plasma frequency is Drude's, unscreened. All electrons are taken to have one mean free path λ, which isn't calculated. Correlations that make electrons heavier are left out."], "values": {"plasma_frequency_eV": 0.87, "rms_fermi_velocity_1e5_m_per_s": 0.87, "resistivity_times_mean_free_path_1e-16_ohm_m2": 64.3, "lowest_plasma_frequency_eV": 0.82, "highest_plasma_frequency_eV": 0.95, "resistivity_times_mean_free_path_along_best_axis_1e-16_ohm_m2": 53.0, "resistivity_times_mean_free_path_along_worst_axis_1e-16_ohm_m2": 72.9}, "structure": {"cell": {"a": 17.127, "b": 6.674, "c": 10.499, "beta": 91.34}, "sites": [["Ag", "4a", 0, 0.0963, 0], ["Ag", "4a", 0.0598, 0.3024, 0.3559], ["Ag", "4a", 0.2178, 0.3186, 0.0548], ["Ag", "4a", 0.2817, 0.1905, 0.4388], ["Ag", "4a", 0.4302, 0.1672, 0.165], ["Si", "4a", 0.1371, 0.1766, 0.7058], ["Si", "4a", 0.3463, 0.3284, 0.767], ["S", "4a", 0.0472, 0.3143, 0.8088], ["S", "4a", 0.1087, 0.1256, 0.1632], ["S", "4a", 0.1603, 0.3285, 0.5356], ["S", "4a", 0.242, 0.1666, 0.8359], ["S", "4a", 0.3147, 0.369, 0.2363], ["S", "4a", 0.389, 0.1864, 0.6027], ["S", "4a", 0.4248, 0.2936, 0.923]], "relaxed_in": "r²SCAN", "starting_structure": "a guess, made by putting other elements into another crystal's structure, and relaxing or resizing it with learned potentials"}, "ground_state": {"method": "r²SCAN", "program": "dft", "energy_above_hull_meV_per_atom": 20, "magnetic_order": "none"}, "notes_on_the_results": {"notes": ["The plasma frequency is 0.95 eV at 28° from [101], 0.83 along b and 0.82 along [10−1], with a root mean square of 0.87. On their own k-mesh, these sums have 0.82 states per eV and atom at the Fermi level.", "The resistivity times λ is 53.0 × 10⁻¹⁶ Ω m² at 10° from [101], 71.1 at 17° from [10−1] and 72.9 along b, with a harmonic mean of 64.3.", "The remaining notes are on the crystal's structure and ground state.", "The ground state's Fermi level lies about 0.2 eV below a gap of about 2.0 eV, with 2 holes between them for every 28 atoms."]}, "run_times": {"this_property": ["r²SCAN single point with band energies, 5 runs (28 atoms, 80 k-points): from 42 s (bands at 36 k-points) to 3.1 min (bands at 320 k-points) on 16 vCPUs (AMD EPYC), summing to 10 min.", "BoltzTraP2, band interpolation and Boltzmann transport, 3 runs (28 atoms, 8 bands): from 3 s (36 irreducible k-points) to 4 s (264 irreducible k-points) on 4 vCPUs (AMD EPYC), summing to 10 s.", "Together these used 2.7 vCPU-hours."]}}